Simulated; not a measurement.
{"formula": "LaAg4Al8", "space_group": "I4/mmm", "property": "plasma frequency and Fermi velocity", "method": {"name": "r²SCAN", "program": "The DFT code and BoltzTraP2 26.3.1", "known_error": "In our tests on 28 metals, its plasma frequencies missed the measured ones by 13% in the median and were mostly too high, most of all in the magnets Fe and FeSn, at 1.7 and 2.6 times the measured."}, "notes": ["BoltzTraP2 interpolated the bands from 1503 irreducible k-points. The sums over the Fermi surface are at 300 K, without spin–orbit coupling. The plasma frequency is Drude's, unscreened. All electrons are taken to have one mean free path λ, which isn't calculated. Correlations that make electrons heavier are left out."], "structure": {"cell": {"a": 9.188, "c": 5.499}, "sites": [["La", "2a", 0, 0, 0], ["Ag", "8f", 0.25, 0.25, 0.25], ["Al", "8i", 0.3552, 0, 0], ["Al", "8j", 0.2797, 0.5, 0]], "relaxed_in": "r²SCAN", "starting_structure": "a guess, made by putting other elements into another crystal's structure, and relaxing or resizing it with learned potentials"}, "values": {"plasma_frequency_eV": 4.52, "rms_fermi_velocity_1e5_m_per_s": 7.11, "resistivity_times_mean_free_path_1e-16_ohm_m2": 18.3, "lowest_plasma_frequency_eV": 4.45, "highest_plasma_frequency_eV": 4.67, "resistivity_times_mean_free_path_along_best_axis_1e-16_ohm_m2": 17.1, "resistivity_times_mean_free_path_along_worst_axis_1e-16_ohm_m2": 19.0}, "ground_state": {"method": "r²SCAN", "program": "dft", "energy_above_hull_meV_per_atom": 15, "magnetic_order": "none"}, "notes_on_the_results": {"notes": ["The plasma frequency is 4.45 eV in the ab plane and 4.67 along c, with a root mean square of 4.52. On their own k-mesh, these sums have 0.28 states per eV and atom at the Fermi level.", "The resistivity times λ is 19.0 × 10⁻¹⁶ Ω m² in the ab plane and 17.1 along c, with a harmonic mean of 18.3."]}, "run_times": {"this_property": ["r²SCAN single point with band energies (13 atoms, 180 k-points, bands at 42 k-points): 19 s on 4 vCPUs (AMD EPYC).", "r²SCAN single point with band energies, 8 runs (13 atoms, 180 k-points): from 9 s (bands at 94 k-points) to 38 s (bands at 1,503 k-points) on 16 vCPUs (AMD EPYC), summing to 2.6 min.", "BoltzTraP2, band interpolation and Boltzmann transport, 5 runs (13 atoms): from 5 s (5 bands, 42 irreducible k-points) to 19 s (6 bands, 1,503 irreducible k-points) on 4 vCPUs (Intel Xeon), summing to 49 s.", "Together these used 46 vCPU-minutes."]}}